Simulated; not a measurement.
{"material": "R-3m SrZrN₂(10-14) on Cmc2₁ BaZnF₄(010)", "family": "junctions of semiconductors and insulators", "design": {"substrate": "BaZnF4", "film": "SrZrN2", "fit": 1}, "method": "One abrupt interface between two stoichiometric slabs in vacuum, at 0 K, with the film strained to the substrate. Indices are on the axes of each space group's standard setting. Each crystal was relaxed beforehand in r²SCAN+rVV10 in VASP. The learned potential PET-MAD ranked its faces and endings, and with D3 chose the arrangement, and but for magnetic metals and some other magnets set the film's thinning and inner displacements and each slab's far face, which DFT holds as they are. r²SCAN+rVV10 in our DFT code (PAW, 480 eV, dipole correction) relaxed up to 6 Å on each side of the interface, and the same atoms of each slab alone, for up to three pairs of endings. The values are those of the pair with the highest work of separation less the cost of its two cuts, which is the potential's less what the bare slabs gain in DFT. Band edges are those of the unstrained bulk crystals in HSE06, plus any spin–orbit shift from r²SCAN in VASP, lined up by the atoms' potentials in each slab's middle, and followed to the interface along any field there.", "check_against_measurements": {"summary": "The valence offsets were compared with published measurements on 103 pairs, whatever face was measured, and the conduction offsets on 40, many of them derived from measured gaps. They were 0.91 and 0.93 eV off (root mean square). Half of the valence offsets were within 0.38 eV, but 19 missed by over 1 eV, and the worst by 3.9 eV. Sorted afterwards, those with a face that is said to be made neutral by a partly filled plane, or with a warning of a field, did no better than predicting no change, and those with a gap of over 6 eV were about 1.2 eV off. The work and the dipole are unchecked. About a fifth of the library was added after this comparison: most of its magnets, ordered alloys and semimetals, every crystal of over 24 atoms, and those with Pr, Nd or a noble gas.", "properties": {"valence offset": {"bar": "missed, with a mean error in a change of 0.92 eV, against a bar of 0.35 and 1.76 for predicting no change", "least_change_taken_as_resolved": "0.95 eV"}, "conduction offset": {"bar": "missed, with a mean error in a change of 0.70 eV, against a bar of 0.35 and 1.42 for predicting no change", "least_change_taken_as_resolved": "0.95 eV"}}}, "known_limit": "Our DFT code often warns that a k-mesh, which is shifted off Γ, lacks the crystal's symmetry. For 107 bulk crystals with that warning, the HSE06 gaps were within 0.1 eV of VASP's. Its effect on the slabs is untested.", "warnings": ["Nothing tests how far the two crystals would react in time, or whether this interface could be grown. Other faces, endings or oxygen contents can give very different values."], "substrate": {"formula": "BaZnF4", "space_group": "Cmc2_1", "lattice_lengths_A": [4.213, 14.326, 5.765], "face": "(010)", "cells_in_the_ending": 1, "outer_planes_before_relaxing": "F, F at 0.4 Å, Ba at 0.8 Å, ZnF at 1.7 Å", "on_the_relaxed_bare_face": "each element's outermost atom lies at a depth of 0.0 Å for F, 0.9 Å for Ba and 1.4 Å for Zn", "hse06_gap_eV": 7.17, "r2scan_rvv10_gap_without_spin_orbit_coupling_eV": 5.39, "spin_orbit_coupling_included": true, "bare_ionisation_energy_eV": 9.11, "bare_electron_affinity_eV": 1.94}, "film": {"formula": "SrZrN2", "space_group": "R-3m", "lattice_lengths_A": [3.37, 3.37, 17.731], "face": "(10-14)", "cells_in_the_ending": 1, "outer_planes_before_relaxing": "SrZrN, N at 0.3 Å, SrZrN at 2.5 Å, N at 2.8 Å", "on_the_relaxed_bare_face": "each element's outermost atom lies at a depth of 0.0 Å for Sr, 0.2 Å for N and 0.4 Å for Zr", "note": "The lattice lengths are the unstrained crystal's, and the bare levels the strained film's.", "hse06_gap_eV": 1.15, "r2scan_rvv10_gap_without_spin_orbit_coupling_eV": 0.6, "spin_orbit_coupling_included": true, "bare_ionisation_energy_eV": 3.6, "bare_electron_affinity_eV": 2.46}, "fit": "3 cells of SrZrN₂(10-14) on 3 of BaZnF₄(010), with [20-2-1] along [10-1], in 72.9 Å² and 228 atoms; the film is strained by +2.5% and −0.6% in the plane and −0.1% along its normal", "values": {"valence_offset_eV": 5.57, "conduction_offset_eV": -0.45, "work_of_separation_J_per_m2": 0.61, "shortest_distance_across_A": 2.46, "interface_dipole_eV": 0.06, "alignment": "straddling (type I), with the lower conduction edge in SrZrN₂ and the higher valence edge in SrZrN₂"}, "standard_errors": {}, "definitions": {"valence_offset_eV": "The film's valence edge less the substrate's.", "conduction_offset_eV": "The film's conduction edge less the substrate's.", "work_of_separation_J_per_m2": "The energy to part the interface into two relaxed slabs, with the film still strained.", "shortest_distance_across_A": "The shortest distance between an atom of the substrate and one of the film.", "interface_dipole_eV": "How far joining raises the film's levels against the substrate's, from where a common vacuum level puts them."}, "search": ["the learned potential PET-MAD, with D3's dispersion, relaxed 32 placings, and has a work of separation of 0.99 J/m² for this one", "BaZnF₄ ends, before relaxing and in one cell of its face, in F, F at 0.4 Å, Ba at 0.8 Å, ZnF at 1.7 Å", "SrZrN₂ ends, before relaxing and in one cell of its face, in SrZrN, N at 0.3 Å, SrZrN at 2.5 Å, N at 2.8 Å"], "other_endings": [], "bonding": "shortest distance across 2.46 Å (Sr–F, the film's atom first); contacts within 1.17 times their covalent radii and 0.7 Å of both atoms' shortest: Sr–F 6.9 per nm² at 2.46–2.76 Å, Zr–F 1.4 per nm² at 2.63 Å, N–Ba 2.7 per nm² at 2.91–3.00 Å", "structure": {"cell_A": [[4.213, 5.765, 0.0], [-8.426, 5.765, 0.0], [0.0, 0.0, 57.6]], "symbols": "F F Ba Zn F F F F Zn Ba F F F F Ba Zn F F F F Zn Ba F F F F Ba Zn F F F F Zn Ba F F F F Ba Zn F F F F Zn Ba F F F F Ba Zn F F F F Zn Ba F F F F Ba Zn F F F F Zn Ba F F F F Ba Zn F F F F Zn Ba F F F F Ba Zn F F F F Zn Ba F F F F Ba Zn F F F F Zn Ba F F N Sr Zr N N Sr Zr N N Sr Zr N N Sr Zr N N Sr Zr N N Sr Zr N N Sr Zr N N Sr Zr N N Sr Zr N N Sr Zr N N Sr Zr N N Sr Zr N N Sr Zr N N Sr Zr N N Sr Zr N N Sr Zr N N Sr Zr N N Sr Zr N N Sr Zr N N Sr Zr N N Sr Zr N N Sr Zr N N Sr Zr N N Sr Zr N N Sr Zr N N Sr Zr N N Sr Zr N N Sr Zr N N Sr Zr N N Sr Zr N", "substrate_atoms": 108, "positions_from_the_learned_potential_A": [[-6.32, 4.34, 6.62], [-2.11, 7.29, 7.04], [-4.22, 2.94, 7.56], [-6.32, 5.64, 8.05], [-4.21, 5.59, 8.31], [-2.11, 9.59, 9.14], [-2.11, 6.63, 9.8], [0.0, 8.41, 10.54], [-2.11, 8.44, 10.74], [-4.21, 5.75, 11.52], [-2.11, 10.0, 11.91], [-2.11, 7.24, 12.31], [-4.21, 10.12, 13.74], [-0.0, 7.12, 14.14], [-2.11, 8.64, 14.53], [-4.21, 5.56, 15.33], [-6.32, 5.52, 15.5], [-4.21, 3.7, 16.21], [-4.21, 6.58, 17.01], [-2.11, 8.4, 17.72], [-4.21, 8.44, 17.89], [-6.32, 5.75, 18.68], [-4.21, 4.24, 19.07], [-0.0, 7.24, 19.48], [-6.32, 4.36, 20.9], [-2.11, 7.12, 21.31], [-0.01, 8.63, 21.58], [-6.26, 5.59, 22.44], [-4.2, 5.4, 22.71], [-2.39, 9.73, 23.57], [-2.17, 6.68, 24.03], [-4.16, 8.41, 25.2], [-2.06, 8.43, 25.05], [-8.26, 5.7, 25.31], [-2.19, 9.93, 26.34], [-1.64, 7.12, 26.44], [2.1, 4.34, 6.62], [-6.32, 7.29, 7.04], [-4.22, 8.71, 7.56], [2.11, 5.64, 8.05], [-4.21, 11.36, 8.31], [2.11, 3.82, 9.14], [-6.32, 6.63, 9.8], [-4.21, 8.41, 10.54], [-6.32, 8.44, 10.74], [-4.21, 11.52, 11.52], [2.11, 4.24, 11.91], [-6.32, 7.24, 12.31], [0.0, 4.36, 13.74], [-4.21, 7.12, 14.14], [-6.32, 8.64, 14.53], [-4.21, 11.32, 15.33], [2.11, 5.52, 15.5], [-4.21, 9.46, 16.21], [0.0, 0.81, 17.01], [-6.32, 8.4, 17.72], [0.0, 2.67, 17.89], [2.11, 5.75, 18.68], [-4.21, 10.0, 19.07], [-4.21, 7.24, 19.48], [2.11, 4.36, 20.9], [-6.32, 7.12, 21.31], [-4.22, 8.7, 21.55], [2.09, 5.58, 22.47], [-4.24, 11.43, 22.63], [2.08, 3.9, 23.67], [-6.2, 6.81, 24.06], [0.17, 2.58, 25.45], [-6.18, 8.46, 25.39], [-0.11, 5.21, 25.44], [2.36, 4.46, 26.33], [-6.11, 6.9, 26.66], [-2.11, 4.34, 6.62], [-2.11, 1.53, 7.04], [-0.0, 2.94, 7.56], [-2.11, 5.64, 8.05], [0.0, 5.59, 8.31], [-2.11, 3.82, 9.14], [2.11, 6.63, 9.8], [0.0, 2.65, 10.54], [-2.11, 2.68, 10.74], [-0.0, 5.75, 11.52], [-2.11, 4.24, 11.91], [-2.11, 1.48, 12.31], [-4.21, 4.36, 13.74], [-0.0, 1.35, 14.14], [-2.11, 2.87, 14.53], [-0.0, 5.56, 15.33], [-2.11, 5.52, 15.5], [-0.0, 3.7, 16.21], [0.0, 6.58, 17.01], [-2.11, 2.64, 17.72], [0.0, 8.44, 17.89], [-2.11, 5.75, 18.68], [-0.0, 4.24, 19.07], [-0.0, 1.48, 19.48], [-2.11, 4.36, 20.9], [2.11, 7.12, 21.31], [0.01, 2.88, 21.57], [-2.11, 5.54, 22.44], [0.01, 5.56, 22.65], [-1.86, 3.83, 23.7], [2.12, 6.72, 24.17], [-4.3, 2.95, 24.6], [-2.43, 2.58, 25.24], [-4.16, 5.68, 25.62], [-2.36, 4.09, 26.46], [1.29, 7.03, 26.65], [-0.88, 1.21, 50.78], [-4.99, 10.07, 50.98], [-7.17, 7.23, 50.57], [0.9, 3.67, 50.56], [-7.08, 7.32, 48.5], [-1.25, 0.86, 48.34], [0.98, 3.79, 48.38], [-5.24, 9.81, 48.22], [0.95, 3.83, 46.09], [-7.27, 6.99, 45.93], [-5.16, 9.87, 45.93], [2.75, 6.31, 45.77], [-5.11, 9.94, 43.66], [0.7, 3.5, 43.5], [2.81, 6.38, 43.5], [-7.52, 6.66, 43.34], [2.86, 6.44, 41.23], [-5.36, 9.61, 41.06], [-7.47, 6.72, 41.06], [0.45, 3.16, 40.9], [-7.42, 6.79, 38.79], [2.61, 6.11, 38.63], [0.51, 3.23, 38.63], [-5.61, 9.27, 38.47], [0.56, 3.29, 36.36], [-7.67, 6.46, 36.2], [-5.56, 9.34, 36.2], [2.36, 5.78, 36.04], [-5.5, 9.4, 33.92], [0.31, 2.96, 33.76], [2.42, 5.84, 33.76], [-7.92, 6.12, 33.6], [2.47, 5.9, 31.52], [-5.72, 9.1, 31.36], [-7.91, 6.13, 31.3], [0.08, 2.63, 31.23], [-7.9, 6.24, 29.12], [-3.31, 9.44, 28.6], [-5.5, 6.63, 29.06], [-6.11, 8.71, 29.0], [-3.69, 3.13, 50.78], [0.62, 6.22, 50.98], [-1.55, 3.39, 50.57], [-1.91, 5.59, 50.56], [-1.47, 3.48, 48.5], [-4.06, 2.78, 48.34], [-1.83, 5.72, 48.38], [0.38, 5.97, 48.22], [-1.86, 5.75, 46.09], [-1.66, 3.15, 45.93], [0.45, 6.03, 45.93], [-0.05, 8.23, 45.77], [0.5, 6.09, 43.66], [-2.11, 5.42, 43.5], [0.0, 8.3, 43.5], [-1.91, 2.82, 43.34], [0.06, 8.36, 41.23], [0.25, 5.76, 41.06], [-1.85, 2.88, 41.06], [-2.36, 5.08, 40.9], [-1.8, 2.94, 38.79], [-0.19, 8.03, 38.63], [-2.3, 5.15, 38.63], [0.0, 5.43, 38.47], [-2.25, 5.21, 36.36], [-2.05, 2.61, 36.2], [0.06, 5.5, 36.2], [-0.45, 7.7, 36.04], [0.11, 5.56, 33.92], [-2.5, 4.88, 33.76], [-0.39, 7.76, 33.76], [-2.3, 2.28, 33.6], [-0.32, 7.82, 31.51], [-0.1, 5.28, 31.32], [-2.31, 2.31, 31.32], [-2.72, 4.59, 31.2], [-2.16, 2.46, 29.22], [2.22, 5.61, 28.65], [0.13, 2.72, 29.16], [-0.44, 4.88, 28.86], [-6.5, 5.05, 50.78], [-2.18, 8.15, 50.98], [-4.36, 5.31, 50.57], [-4.72, 7.51, 50.56], [-4.27, 5.4, 48.5], [-6.87, 4.7, 48.34], [-4.64, 7.64, 48.38], [-2.43, 7.89, 48.22], [-4.66, 7.67, 46.09], [-4.47, 5.07, 45.93], [-2.36, 7.95, 45.93], [-2.86, 10.16, 45.77], [-2.3, 8.02, 43.66], [-4.91, 7.34, 43.5], [-2.8, 10.22, 43.5], [-4.72, 4.74, 43.34], [-2.75, 10.28, 41.23], [-2.55, 7.69, 41.06], [-4.66, 4.8, 41.06], [-5.16, 7.01, 40.9], [-4.61, 4.87, 38.79], [-3.0, 9.95, 38.63], [-5.11, 7.07, 38.63], [-2.81, 7.35, 38.47], [-5.06, 7.13, 36.36], [-4.86, 4.54, 36.2], [-2.75, 7.42, 36.2], [-3.25, 9.62, 36.04], [-2.7, 7.48, 33.92], [-5.31, 6.8, 33.76], [-3.2, 9.68, 33.76], [-5.11, 4.2, 33.6], [-3.14, 9.74, 31.5], [-2.91, 7.19, 31.29], [-5.11, 4.25, 31.27], [-5.58, 6.47, 31.19], [-4.99, 4.32, 29.14], [-0.46, 7.59, 28.53], [-2.62, 4.63, 29.1], [-3.36, 6.77, 28.86]], "relaxed_positions_A": [[-6.32, 4.34, 6.62], [-2.11, 7.29, 7.04], [-4.22, 2.94, 7.56], [-6.32, 5.64, 8.05], [-4.21, 5.59, 8.31], [-2.11, 9.59, 9.14], [-2.11, 6.63, 9.8], [0.0, 8.41, 10.54], [-2.11, 8.44, 10.74], [-4.21, 5.75, 11.52], [-2.11, 10.0, 11.91], [-2.11, 7.24, 12.31], [-4.21, 10.12, 13.74], [0.0, 7.12, 14.14], [-2.11, 8.64, 14.53], [-4.21, 5.56, 15.33], [-6.32, 5.52, 15.5], [-4.21, 3.7, 16.21], [-4.21, 6.58, 17.01], [-2.11, 8.4, 17.72], [-4.21, 8.44, 17.89], [-6.32, 5.75, 18.68], [-4.21, 4.24, 19.07], [0.0, 7.24, 19.48], [-6.32, 4.36, 20.9], [-2.11, 7.12, 21.31], [-0.0, 8.63, 21.68], [-6.23, 5.58, 22.46], [-4.19, 5.45, 22.52], [-2.34, 9.61, 23.43], [-2.26, 6.64, 24.09], [-4.14, 8.52, 25.16], [-2.02, 8.48, 25.01], [-8.26, 5.76, 25.38], [-2.11, 10.04, 26.21], [-1.61, 7.26, 26.45], [2.1, 4.34, 6.62], [-6.32, 7.29, 7.04], [-4.22, 8.71, 7.56], [2.11, 5.64, 8.05], [-4.21, 11.36, 8.31], [2.11, 3.82, 9.14], [-6.32, 6.63, 9.8], [-4.21, 8.41, 10.54], [-6.32, 8.44, 10.74], [-4.21, 11.52, 11.52], [2.11, 4.24, 11.91], [-6.32, 7.24, 12.31], [0.0, 4.36, 13.74], [-4.21, 7.12, 14.14], [-6.32, 8.64, 14.53], [-4.21, 11.32, 15.33], [2.11, 5.52, 15.5], [-4.21, 9.46, 16.21], [0.0, 0.81, 17.01], [-6.32, 8.4, 17.72], [0.0, 2.67, 17.89], [2.11, 5.75, 18.68], [-4.21, 10.0, 19.07], [-4.21, 7.24, 19.48], [2.11, 4.36, 20.9], [-6.32, 7.12, 21.31], [-4.22, 8.65, 21.69], [2.08, 5.56, 22.48], [-4.21, 11.41, 22.62], [2.16, 3.8, 23.52], [-6.13, 6.77, 24.04], [0.15, 2.61, 25.13], [-6.2, 8.5, 25.29], [-0.2, 5.18, 25.73], [2.31, 4.46, 26.23], [-6.26, 7.04, 26.59], [-2.11, 4.34, 6.62], [-2.11, 1.53, 7.04], [-0.0, 2.94, 7.56], [-2.11, 5.64, 8.05], [0.0, 5.59, 8.31], [-2.11, 3.82, 9.14], [2.11, 6.63, 9.8], [0.0, 2.65, 10.54], [-2.11, 2.68, 10.74], [0.0, 5.75, 11.52], [-2.11, 4.24, 11.91], [-2.11, 1.48, 12.31], [-4.21, 4.36, 13.74], [0.0, 1.35, 14.14], [-2.11, 2.87, 14.53], [0.0, 5.56, 15.33], [-2.11, 5.52, 15.5], [0.0, 3.7, 16.21], [0.0, 6.58, 17.01], [-2.11, 2.64, 17.72], [0.0, 8.44, 17.89], [-2.11, 5.75, 18.68], [0.0, 4.24, 19.07], [0.0, 1.48, 19.48], [-2.11, 4.36, 20.9], [2.11, 7.12, 21.31], [0.0, 2.85, 21.74], [-2.11, 5.54, 22.48], [0.01, 5.53, 22.63], [-1.91, 3.79, 23.59], [2.19, 6.7, 24.1], [-4.3, 2.76, 24.41], [-2.48, 2.54, 25.15], [-4.09, 5.91, 26.01], [-2.44, 4.02, 26.37], [1.37, 7.02, 26.59], [-0.91, 1.21, 50.76], [-5.02, 10.07, 50.96], [-7.19, 7.24, 50.55], [0.87, 3.67, 50.53], [-7.11, 7.32, 48.47], [-1.28, 0.87, 48.32], [0.96, 3.8, 48.35], [-5.26, 9.82, 48.2], [0.93, 3.83, 46.07], [-7.3, 7.0, 45.91], [-5.19, 9.88, 45.91], [2.73, 6.32, 45.75], [-5.14, 9.94, 43.63], [0.68, 3.5, 43.47], [2.79, 6.38, 43.47], [-7.55, 6.66, 43.31], [2.84, 6.45, 41.2], [-5.39, 9.61, 41.04], [-7.49, 6.73, 41.04], [0.43, 3.17, 40.88], [-7.44, 6.79, 38.77], [2.59, 6.12, 38.61], [0.49, 3.23, 38.61], [-5.64, 9.28, 38.44], [0.54, 3.3, 36.33], [-7.69, 6.46, 36.17], [-5.58, 9.34, 36.17], [2.34, 5.78, 36.01], [-5.53, 9.41, 33.9], [0.29, 2.96, 33.74], [2.4, 5.85, 33.74], [-7.94, 6.13, 33.58], [2.47, 5.92, 31.47], [-5.73, 9.12, 31.34], [-7.94, 6.14, 31.32], [0.06, 2.64, 31.19], [-7.9, 6.26, 29.05], [-3.3, 9.47, 28.58], [-5.56, 6.64, 29.09], [-6.14, 8.73, 28.97], [-3.72, 3.13, 50.76], [0.6, 6.23, 50.96], [-1.58, 3.39, 50.55], [-1.94, 5.59, 50.53], [-1.49, 3.48, 48.47], [-4.09, 2.79, 48.32], [-1.85, 5.72, 48.35], [0.35, 5.97, 48.2], [-1.88, 5.75, 46.07], [-1.68, 3.15, 45.91], [0.43, 6.03, 45.91], [-0.08, 8.24, 45.75], [0.48, 6.1, 43.63], [-2.13, 5.42, 43.47], [-0.02, 8.3, 43.47], [-1.93, 2.82, 43.31], [0.03, 8.37, 41.2], [0.23, 5.77, 41.04], [-1.87, 2.88, 41.04], [-2.38, 5.09, 40.88], [-1.82, 2.95, 38.77], [-0.22, 8.04, 38.61], [-2.32, 5.15, 38.61], [-0.02, 5.43, 38.44], [-2.27, 5.22, 36.33], [-2.07, 2.62, 36.17], [0.04, 5.5, 36.17], [-0.47, 7.7, 36.01], [0.09, 5.56, 33.9], [-2.52, 4.89, 33.74], [-0.41, 7.77, 33.74], [-2.32, 2.28, 33.58], [-0.34, 7.84, 31.45], [-0.1, 5.29, 31.29], [-2.31, 2.31, 31.31], [-2.72, 4.6, 31.16], [-2.2, 2.47, 29.19], [2.24, 5.63, 28.66], [0.13, 2.72, 29.13], [-0.46, 4.88, 28.71], [-6.52, 5.05, 50.76], [-2.21, 8.15, 50.96], [-4.38, 5.32, 50.55], [-4.74, 7.52, 50.53], [-4.3, 5.4, 48.47], [-6.89, 4.71, 48.32], [-4.66, 7.64, 48.35], [-2.45, 7.9, 48.2], [-4.69, 7.67, 46.07], [-4.49, 5.08, 45.91], [-2.38, 7.96, 45.91], [-2.89, 10.16, 45.75], [-2.33, 8.02, 43.63], [-4.94, 7.34, 43.47], [-2.83, 10.22, 43.47], [-4.74, 4.74, 43.31], [-2.78, 10.29, 41.2], [-2.58, 7.69, 41.04], [-4.68, 4.81, 41.04], [-5.19, 7.01, 40.88], [-4.63, 4.87, 38.77], [-3.03, 9.96, 38.61], [-5.13, 7.07, 38.61], [-2.83, 7.36, 38.44], [-5.08, 7.14, 36.33], [-4.88, 4.54, 36.17], [-2.77, 7.42, 36.17], [-3.28, 9.62, 36.01], [-2.72, 7.49, 33.9], [-5.33, 6.81, 33.74], [-3.22, 9.69, 33.74], [-5.13, 4.21, 33.58], [-3.14, 9.76, 31.44], [-2.93, 7.2, 31.25], [-5.14, 4.24, 31.27], [-5.59, 6.49, 31.17], [-5.02, 4.33, 29.1], [-0.44, 7.62, 28.58], [-2.65, 4.62, 29.1], [-3.42, 6.75, 28.72]], "largest_force_eV_per_A": 0.02}, "run_times": ["structure search with the learned potential PET-MAD and D3 (228 atoms): 493 s on 16 vCPUs (AMD EPYC).", "r²SCAN+rVV10 potentials and edges of a bulk crystal in our DFT code, 2 runs (4 to 12 atoms): 5 to 6 s each on 16 vCPUs (AMD EPYC).", "HSE06 band edges of a bulk crystal in our DFT code, 2 runs (4 to 12 atoms): 13 to 31 s each on 16 vCPUs (AMD EPYC, Intel Xeon).", "r²SCAN+rVV10 relaxation of a slab in our DFT code, 3 runs (108 to 228 atoms): 60 to 1,185 s each on 16 vCPUs (AMD EPYC, Intel Xeon).", "r²SCAN+rVV10 single point of a slab in our DFT code, 3 runs (108 to 228 atoms): 54 to 796 s each on 16 vCPUs (AMD EPYC, Intel Xeon)."]}